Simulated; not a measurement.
{"series": "The size of Li on a site of Ga in crystals with a gap, at the charge 0", "what_changes": "the host", "about": "These values are gathered from the members' own records, and the series may have further members that aren't given here. A pair of members is compared in the methods that have both. The methods disagree on it if two put it in opposite orders, each by more than any stated margin, and it's otherwise too close to tell if one is within that margin. Signs are counted likewise. A percentage is null where the mean size is within the margin. Agreement between methods doesn't show that they're right.", "quantities": [{"quantity": "the relaxation volume, in Å³", "methods_and_checks": ["Plane-wave PAW DFT, from supercells' stresses, with each method on its own lattice. Against measurements, and as a share of their mean size, HSE06 missed the volumes of 12 dopants in Si, Ge, GaAs and diamond by 20% on average, the pressure shifts of 16 levels in Si, Ge, GaAs and InP by 19%, and the traceless dipoles of 6 defects in Si and diamond by 26%, with every clear sign right. Most of those levels' shifts are largely the band's own. No other host was checked, and so no oxide or nitride."], "members": [{"member": "wurtzite GaN", "HSE06": 3.6, "DD-r²SCAN": 3.6, "r²SCAN": 1.7}, {"member": "β-Ga2O3", "HSE06": 2.8, "DD-r²SCAN": 2.6, "HSEsol": 2.5}], "agreement": {"margin": 0.7, "all methods": {"on_each_member's_sign": {"agree": 2, "disagree": 0}, "on_each_pair's_order": {"agree": 1, "disagree": 0}}, "DD-r²SCAN against HSE06": {"on_each_member's_sign": {"agree": 2, "disagree": 0}, "on_each_pair's_order": {"agree": 1, "disagree": 0}, "mean_difference": -0.1, "mean_absolute_difference_as_percent_of_the_mean_size": 3.1, "mean_absolute_difference_in_changes_between_members_as_percent_of_their_mean_size": 25.0}}}]}